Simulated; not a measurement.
{"formula": "Ra3CaTa2O9", "space_group": "P-3m1", "property": "Bader charges", "method": {"name": "r²SCAN, with Bader's analysis of the density", "program": "our DFT code", "known_error": "In our tests on over 100 crystals, our DFT code's and VASP's mean charges of an element differed by 0.01 e in the median, and by about 0.3 e at most, in perchlorates, where our DFT code's match a calculation with all the electrons."}, "notes": ["A Bader charge is not an oxidation state: in a salt it's usually smaller, and in an alloy it also counts how the atoms share the space.", "Our own script averages the atoms' charges, and gives any maximum of the density on a bond between two like atoms of a non-metal or metalloid to those atoms.", "The values leave out spin–orbit coupling.", "The remaining notes are on the crystal's structure and ground state.", "Nearly all the compounds of Ra from which the hull is built are copies of like elements' compounds, so a missing competing phase is likelier than usual.", "In a wide-gap oxide of Ti, V, Nb, Ta, Mo or W, the gap in r²SCAN is typically 0 to 15% below the measured edge of absorption, by our tests."], "structure": {"cell": {"a": 5.977, "c": 7.372}, "sites": [["Ra", "1a", 0, 0, 0], ["Ra", "2d", "1/3", "2/3", 0.3331], ["Ca", "1b", 0, 0, 0.5], ["Ta", "2d", "1/3", "2/3", 0.832], ["O", "3e", 0.5, 0, 0], ["O", "6i", 0.1787, 0.8213, 0.6879]], "relaxed_in": "r²SCAN", "starting_structure": "a guess, made by putting other elements into another crystal's structure, with its cell estimated from like compounds, by learned potentials and a fit to DFT's volumes"}, "values": {"mean_charges_e": {"Ra": 1.63, "Ca": 1.58, "Ta": 2.95, "O": -1.37}, "mean_basin_volumes_Å3": {"Ra": 25.1, "Ca": 11.0, "Ta": 9.1, "O": 13.7}}, "ground_state": {"method": "r²SCAN", "program": "our DFT code", "energy_above_hull_meV_per_atom": 0, "magnetic_order": "none"}, "run_times": {"this_property": ["Our DFT code, r²SCAN single point with Bader charges (15 atoms, 240 k-points): 34 s on 4 vCPUs (Intel Xeon)."]}}